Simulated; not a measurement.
{"material": "P2₁/m HfSe₃(001) on P2/c InTaO₄(110)", "family": "junctions of semiconductors and insulators", "design": {"substrate": "InTaO4", "film": "HfSe3", "fit": 1}, "method": "One abrupt interface between two stoichiometric slabs in vacuum, at 0 K, with the film strained to the substrate. Indices are on the axes of each space group's standard setting. Each crystal was relaxed beforehand in r²SCAN+rVV10 in VASP. The learned potential PET-MAD ranked its faces and endings, and with D3 chose the arrangement, and but for magnetic metals and some other magnets set the film's thinning and inner displacements and each slab's far face, which DFT holds as they are. r²SCAN+rVV10 in our DFT code (PAW, 480 eV, dipole correction) relaxed up to 6 Å on each side of the interface, and the same atoms of each slab alone, for up to three pairs of endings. The values are those of the pair with the highest work of separation less the cost of its two cuts, which is the potential's less what the bare slabs gain in DFT. Band edges are those of the unstrained bulk crystals in HSE06, plus any spin–orbit shift from r²SCAN in VASP, lined up by the atoms' potentials in each slab's middle, and followed to the interface along any field there.", "check_against_measurements": {"summary": "The valence offsets were compared with published measurements on 103 pairs, whatever face was measured, and the conduction offsets on 40, many of them derived from measured gaps. They were 0.91 and 0.93 eV off (root mean square). Half of the valence offsets were within 0.38 eV, but 19 missed by over 1 eV, and the worst by 3.9 eV. Sorted afterwards, those with a face that is said to be made neutral by a partly filled plane, or with a warning of a field, did no better than predicting no change, and those with a gap of over 6 eV were about 1.2 eV off. The work and the dipole are unchecked. About a fifth of the library was added after this comparison: most of its magnets, ordered alloys and semimetals, every crystal of over 24 atoms, and those with Pr, Nd or a noble gas.", "properties": {"valence offset": {"bar": "missed, with a mean error in a change of 0.92 eV, against a bar of 0.35 and 1.76 for predicting no change", "least_change_taken_as_resolved": "0.95 eV"}, "conduction offset": {"bar": "missed, with a mean error in a change of 0.70 eV, against a bar of 0.35 and 1.42 for predicting no change", "least_change_taken_as_resolved": "0.95 eV"}}}, "warnings": ["Nothing tests how far the two crystals would react in time, or whether this interface could be grown. Other faces, endings or oxygen contents can give very different values."], "substrate": {"formula": "InTaO4", "space_group": "P2/c", "lattice_lengths_A": [4.837, 5.782, 5.162], "face": "(110)", "cells_in_the_ending": 1, "outer_planes_before_relaxing": "InTaO₂, O₂ at 0.8 Å, O₂ at 2.0 Å, InTaO₂ at 2.7 Å", "on_the_relaxed_bare_face": "each element's outermost atom lies at a depth of 0.0 Å for O, 0.6 Å for In and 0.7 Å for Ta", "hse06_gap_eV": 5.36, "r2scan_rvv10_gap_without_spin_orbit_coupling_eV": 4.31, "spin_orbit_coupling_included": true, "bare_ionisation_energy_eV": 8.13, "bare_electron_affinity_eV": 2.77}, "film": {"formula": "HfSe3", "space_group": "P2_1/m", "lattice_lengths_A": [5.377, 3.723, 9.495], "face": "(001)", "cells_in_the_ending": 1, "outer_planes_before_relaxing": "Se₂, Hf at 1.6 Å, Se at 2.6 Å", "on_the_relaxed_bare_face": "each element's outermost atom lies at a depth of 0.0 Å for Se and 1.6 Å for Hf", "note": "The lattice lengths are the unstrained crystal's, and the bare levels the strained film's.", "hse06_gap_eV": 0.83, "r2scan_rvv10_gap_without_spin_orbit_coupling_eV": 0.45, "spin_orbit_coupling_included": true, "bare_ionisation_energy_eV": 5.63, "bare_electron_affinity_eV": 4.81}, "fit": "2 cells of HfSe₃(001) on 1 of InTaO₄(110), with [100] along [001], in 38.9 Å² and 108 atoms; the film is strained by +1.3% and −4.1% in the plane and +1.0% along its normal", "values": {"valence_offset_eV": 1.73, "conduction_offset_eV": -2.81, "work_of_separation_J_per_m2": 0.43, "shortest_distance_across_A": 3.16, "interface_dipole_eV": -0.77, "alignment": "straddling (type I), with the lower conduction edge in HfSe₃ and the higher valence edge in HfSe₃"}, "standard_errors": {}, "definitions": {"valence_offset_eV": "The film's valence edge less the substrate's.", "conduction_offset_eV": "The film's conduction edge less the substrate's.", "work_of_separation_J_per_m2": "The energy to part the interface into two relaxed slabs, with the film still strained.", "shortest_distance_across_A": "The shortest distance between an atom of the substrate and one of the film.", "interface_dipole_eV": "How far joining raises the film's levels against the substrate's, from where a common vacuum level puts them."}, "search": ["the learned potential PET-MAD, with D3's dispersion, relaxed 32 placings, and has a work of separation of 0.45 J/m² for this one", "InTaO₄ ends, before relaxing and in one cell of its face, in InTaO₂, O₂ at 0.8 Å, O₂ at 2.0 Å, InTaO₂ at 2.7 Å", "HfSe₃ ends, before relaxing and in one cell of its face, in Se₂, Hf at 1.6 Å, Se at 2.6 Å"], "other_endings": [], "bonding": "shortest distance across 3.16 Å (Se–O, the film's atom first); contacts within 1.17 times their covalent radii and 0.7 Å of both atoms' shortest: Se–Ta 2.6 per nm² at 3.29 Å", "structure": {"cell_A": [[5.162, 0.0, 0.0], [-0.112, 7.537, 0.0], [0.0, 0.0, 60.48]], "symbols": "O O Ta In O O O O In Ta O O O O Ta In O O O O In Ta O O O O Ta In O O O O In Ta O O O O Ta In O O O O In Ta O O O O Ta In O O O O In Ta O O Se Se Hf Se Se Hf Se Se Se Se Hf Se Se Hf Se Se Se Se Hf Se Se Hf Se Se Se Se Hf Se Se Hf Se Se Se Se Hf Se Se Hf Se Se Se Se Hf Se Se Hf Se Se", "substrate_atoms": 60, "positions_from_the_learned_potential_A": [[1.81, 4.59, 7.33], [1.35, 1.1, 7.27], [1.33, 2.86, 7.99], [1.6, 6.63, 7.91], [4.77, 3.23, 8.41], [3.45, 7.23, 8.54], [2.21, 2.6, 9.62], [0.58, 6.27, 9.72], [4.05, 3.44, 10.34], [4.05, 7.19, 10.28], [4.89, 1.38, 10.52], [3.11, 5.31, 10.55], [2.5, 0.03, 11.32], [0.68, 3.96, 11.39], [1.46, 5.68, 11.58], [1.49, 1.87, 11.6], [4.99, 6.63, 12.12], [3.25, 2.86, 12.29], [2.21, 5.55, 13.31], [0.52, 1.78, 13.47], [3.98, 6.56, 13.99], [4.04, 2.77, 14.0], [4.79, 4.49, 14.2], [3.1, 0.88, 14.23], [2.4, 3.12, 15.07], [0.6, 7.04, 15.1], [1.46, 1.23, 15.29], [1.4, 4.98, 15.31], [4.98, 2.21, 15.82], [3.18, 5.99, 15.98], [2.21, 1.11, 17.02], [0.41, 4.89, 17.18], [3.98, 2.12, 17.7], [3.93, 5.87, 17.71], [4.79, 0.06, 17.91], [2.99, 3.98, 17.94], [2.29, 6.22, 18.77], [0.6, 2.61, 18.81], [1.35, 4.33, 19.0], [1.4, 0.54, 19.02], [4.87, 5.31, 19.53], [3.18, 1.55, 19.69], [2.13, 4.23, 20.71], [0.39, 0.46, 20.88], [3.9, 5.24, 21.4], [3.92, 1.42, 21.43], [4.7, 3.13, 21.6], [2.88, 7.07, 21.67], [2.26, 1.79, 22.45], [0.5, 5.71, 22.49], [1.22, 7.45, 22.74], [1.34, 3.66, 22.65], [4.8, 0.83, 23.3], [3.18, 4.51, 23.36], [1.85, 7.41, 24.46], [0.62, 3.84, 24.58], [3.8, 0.49, 25.16], [4.06, 4.24, 24.98], [4.03, 6.0, 25.69], [3.5, 2.54, 25.62], [0.1, 6.17, 53.21], [2.48, 6.18, 53.2], [1.38, 0.52, 51.62], [3.96, 0.52, 50.56], [1.29, 6.18, 49.64], [3.88, 6.18, 48.6], [2.78, 0.4, 46.99], [5.12, 0.65, 46.97], [1.3, 6.08, 43.7], [3.66, 6.28, 43.7], [2.57, 0.52, 42.09], [5.15, 0.52, 41.05], [2.48, 6.18, 40.12], [5.06, 6.18, 39.09], [3.96, 0.4, 37.48], [1.14, 0.65, 37.46], [2.48, 6.08, 34.19], [4.84, 6.28, 34.19], [3.75, 0.52, 32.58], [1.17, 0.52, 31.54], [3.66, 6.18, 30.62], [1.07, 6.19, 29.55], [5.1, 0.54, 27.97], [2.44, 0.52, 28.03], [0.16, 2.4, 53.21], [2.54, 2.42, 53.2], [1.32, 4.29, 51.62], [3.9, 4.29, 50.56], [1.35, 2.41, 49.64], [3.93, 2.41, 48.6], [2.73, 4.16, 46.99], [5.07, 4.42, 46.97], [1.36, 2.31, 43.7], [3.71, 2.51, 43.7], [2.51, 4.29, 42.09], [5.09, 4.29, 41.05], [2.53, 2.41, 40.12], [5.11, 2.41, 39.09], [3.91, 4.16, 37.48], [1.09, 4.42, 37.46], [2.54, 2.31, 34.19], [4.89, 2.51, 34.19], [3.69, 4.29, 32.58], [1.11, 4.29, 31.53], [3.73, 2.4, 30.63], [1.16, 2.39, 29.56], [5.07, 4.24, 28.05], [2.24, 4.34, 27.98]], "relaxed_positions_A": [[1.81, 4.59, 7.33], [1.35, 1.1, 7.27], [1.33, 2.86, 7.99], [1.6, 6.63, 7.91], [4.77, 3.23, 8.41], [3.45, 7.23, 8.54], [2.21, 2.6, 9.62], [0.58, 6.27, 9.72], [4.05, 3.44, 10.34], [4.05, 7.19, 10.28], [4.89, 1.38, 10.52], [3.11, 5.31, 10.55], [2.5, 0.03, 11.32], [0.68, 3.96, 11.39], [1.46, 5.68, 11.58], [1.49, 1.87, 11.6], [4.99, 6.63, 12.12], [3.25, 2.86, 12.29], [2.21, 5.55, 13.31], [0.52, 1.78, 13.47], [3.98, 6.56, 13.99], [4.04, 2.77, 14.0], [4.79, 4.49, 14.2], [3.1, 0.88, 14.23], [2.4, 3.12, 15.07], [0.6, 7.04, 15.1], [1.46, 1.23, 15.29], [1.4, 4.98, 15.31], [4.98, 2.21, 15.82], [3.18, 5.99, 15.98], [2.21, 1.11, 17.02], [0.41, 4.89, 17.18], [3.98, 2.12, 17.7], [3.93, 5.87, 17.71], [4.79, 0.06, 17.91], [2.99, 3.98, 17.94], [2.29, 6.22, 18.77], [0.6, 2.61, 18.81], [1.35, 4.33, 19.0], [1.4, 0.54, 19.02], [4.87, 5.31, 19.53], [3.18, 1.55, 19.69], [2.12, 4.23, 20.72], [0.39, 0.46, 20.89], [3.9, 5.23, 21.4], [3.92, 1.42, 21.42], [4.7, 3.13, 21.61], [2.88, 7.06, 21.69], [2.27, 1.79, 22.47], [0.49, 5.71, 22.5], [1.22, 7.45, 22.74], [1.32, 3.66, 22.67], [4.81, 0.84, 23.29], [3.17, 4.51, 23.38], [1.82, 7.41, 24.48], [0.6, 3.85, 24.61], [3.79, 0.49, 25.11], [4.03, 4.24, 25.0], [4.01, 6.01, 25.72], [3.5, 2.52, 25.64], [0.1, 6.18, 53.3], [2.48, 6.19, 53.29], [1.38, 0.53, 51.72], [3.96, 0.53, 50.65], [1.29, 6.19, 49.74], [3.87, 6.19, 48.7], [2.78, 0.41, 47.08], [5.12, 0.66, 47.06], [1.3, 6.09, 43.8], [3.65, 6.29, 43.8], [2.56, 0.53, 42.19], [5.14, 0.53, 41.15], [2.48, 6.19, 40.22], [5.06, 6.19, 39.19], [3.96, 0.41, 37.57], [1.14, 0.66, 37.55], [2.48, 6.09, 34.29], [4.84, 6.29, 34.29], [3.75, 0.53, 32.68], [1.16, 0.53, 31.63], [3.66, 6.19, 30.71], [1.07, 6.18, 29.66], [5.22, 0.54, 27.94], [2.42, 0.54, 28.16], [0.16, 2.41, 53.3], [2.54, 2.43, 53.29], [1.32, 4.3, 51.72], [3.9, 4.3, 50.65], [1.35, 2.42, 49.74], [3.93, 2.42, 48.7], [2.72, 4.17, 47.08], [5.07, 4.43, 47.06], [1.36, 2.32, 43.8], [3.71, 2.52, 43.8], [2.51, 4.3, 42.19], [5.09, 4.3, 41.15], [2.53, 2.42, 40.22], [5.11, 2.42, 39.19], [3.91, 4.17, 37.57], [1.08, 4.43, 37.55], [2.54, 2.32, 34.29], [4.89, 2.52, 34.29], [3.69, 4.3, 32.68], [1.11, 4.3, 31.63], [3.72, 2.42, 30.71], [1.15, 2.42, 29.66], [5.03, 4.26, 28.14], [2.24, 4.34, 28.01]], "largest_force_eV_per_A": 0.052}, "run_times": ["structure search with the learned potential PET-MAD and D3 (108 atoms): 163 s on 16 vCPUs (Intel Xeon).", "r²SCAN+rVV10 potentials and edges of a bulk crystal in our DFT code, 2 runs (8 to 12 atoms): 5 to 6 s each on 16 vCPUs (AMD EPYC).", "HSE06 band edges of a bulk crystal in our DFT code, 2 runs (8 to 12 atoms): 8 to 15 s each on 16 vCPUs (AMD EPYC).", "r²SCAN+rVV10 relaxation of a slab in our DFT code, 3 runs (48 to 108 atoms): 46 to 737 s each on 16 vCPUs (AMD EPYC, Intel Xeon).", "r²SCAN+rVV10 single point of a slab in our DFT code, 3 runs (48 to 108 atoms): 37 to 182 s each on 16 vCPUs (AMD EPYC, Intel Xeon)."]}